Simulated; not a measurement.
{"formula": "La2SnO2Se3", "space_group": "Pnma", "property": "band gap", "method": {"name": "HSE06, without phonons or spin–orbit coupling, but for the values that name the coupling", "program": "dft", "known_error": "In our tests on 150 semiconductors to which it gave 1 to 4 eV, HSE06 missed the measured gap by 0.3 eV on average, and was up to about 1 eV too narrow in ionic ones."}, "notes": ["The change that spin–orbit coupling makes to the gap is from HSE06 made self-consistent with it.", "HSE06's band edges weren't searched for again with the coupling, so its gap with that may really be narrower.", "In our tests on 16 gaps under 4 eV, HSE06 with the coupling was 0.2 eV narrower than measured on average, and it can be 1 eV narrower in an ionic crystal."], "caution": "The crystal's structure or ground state is in some doubt; see the notes after the results.", "values": {"band_gap_eV": 2.04, "gap_type": "direct", "valence_top_at": "Γ", "conduction_bottom_at": "Γ", "least_direct_gap_eV": 2.04, "band_gap_with_spin_orbit_eV": 1.89, "least_direct_gap_with_spin_orbit_eV": 1.89}, "structure": {"cell": {"a": 6.013, "b": 19.98, "c": 5.984}, "sites": [["La", "8d", 0.2474, 0.0591, 0.0029], ["Sn", "4c", 0.3512, 0.25, 0.4269], ["O", "8d", 0.0009, 0.0006, 0.7486], ["Se", "4c", 0.2701, 0.25, 0.0023], ["Se", "8d", 0.2434, 0.1315, 0.5099]], "relaxed_in": "r²SCAN", "starting_structure": "a guess, made by putting other elements into another crystal's structure, and relaxing or resizing it with learned potentials"}, "ground_state": {"method": "r²SCAN", "program": "dft", "energy_above_hull_meV_per_atom": 0, "band_gap_eV": 1.47, "band_gap_with_spin_orbit_eV": 1.34, "magnetic_order": "none"}, "notes_on_the_results": {"notes": ["The remaining notes are on the crystal's structure and ground state.", "The ground state's band edges weren't searched for again with spin–orbit coupling, so its gap with that may be too wide."]}, "run_times": {"this_property": ["HSE06 single point with band energies (32 atoms, 18 k-points, bands at 7 k-points): 72 s on 32 vCPUs (Intel Xeon).", "HSE06 single point (32 atoms, 9 k-points): 21 s on 16 vCPUs (AMD EPYC).", "HSE06+SOC single point (32 atoms, 9 k-points): 3.8 min on 32 vCPUs (Intel Xeon).", "Together these used 2.7 vCPU-hours."]}}